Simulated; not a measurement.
{"series": "Vacancies, alone or with a guest, diffusing along the coincidence interface of Si-terminated NiSi2(111) with Ti-terminated TiN(111)", "what_changes": "the moving element", "about": "These values are gathered from the members' own records, and the series may have further members that aren't given here. A pair of members is compared in the methods that have both. The methods disagree on it if two put it in opposite orders, each by more than any stated margin, and it's otherwise too close to tell if one is within that margin. Signs are counted likewise. A percentage is null where the mean size is within the margin. Agreement between methods doesn't show that they're right.", "quantities": [{"quantity": "migration barrier in the easiest direction, in eV", "methods_and_checks": ["r²SCAN forms and saddles in the DFT code, from a learned potential's search, with the other methods as single points on those structures, scaled to their own lattices. They're at 0 K, with one defect in a small periodic cell. Each migration barrier counts from the lowest state in its own cell, so an interface that binds the mover can have a higher one than the crystal and still carry more. A migration barrier leaves out the cost of forming the defect. Antisites weren't sought beside a guest, while one of the host's own defects stands for any small group that was found with that atom less or more. Guests weren't tried inside the liner or cap. This sort missed its lab check, of activation energies along wires' interfaces. Differences between liners or caps were off by 0.39 eV, or 128% of their measured size. Real liners and caps are often amorphous, and ours are crystals. "], "members": [{"member": "B in place of Si, with one Si vacancy", "note": "For B in place of Si, with one Si vacancy, at the interface: its route along [-101] passes a form with an atom on another element's site, and such routes weren't sought systematically.", "r²SCAN": 1.81, "PBEsol": 1.73, "RPBE": 1.55}, {"member": "C in place of Si, with one Si vacancy", "note": "In the perfect crystal its lowest form is Ni on Si and an empty site of Si, which in r²SCAN is 0.99 eV under the lowest listed one with no antisite. For C in place of Si, with one Si vacancy, at the interface: at its highest point in either direction the two sides have sheared by 0.4 Å, which one defect couldn't do to a wide interface, so that barrier may depend on the cell's width.", "r²SCAN": 1.56, "PBEsol": 1.58, "RPBE": 1.43}, {"member": "Al in place of Si, with one Si vacancy", "r²SCAN": 1.82, "PBEsol": 1.63, "RPBE": 1.52}, {"member": "the Si vacancy", "r²SCAN": 1.55, "PBEsol": 1.36, "RPBE": 1.32}, {"member": "P in place of Si, with one Si vacancy", "note": "For P in place of Si, with one Si vacancy, at the interface: its route along [-101] passes a form with an atom on another element's site, and such routes weren't sought systematically.", "r²SCAN": 2.11, "PBEsol": 1.99, "RPBE": 1.78}, {"member": "S in place of Si, with one Si vacancy", "r²SCAN": 2.29, "PBEsol": 2.14, "RPBE": 1.87}, {"member": "Cl in place of Si, with one Si vacancy", "r²SCAN": 2.7, "PBEsol": 2.3, "RPBE": 2.45}, {"member": "the Ni vacancy", "note": "For the Ni vacancy, at the interface: at its highest point in either direction the two sides have sheared by 0.4 Å, which one defect couldn't do to a wide interface, so that barrier may depend on the cell's width.", "r²SCAN": 1.57, "PBEsol": 1.44}, {"member": "Cu in place of Si, with one Si vacancy", "r²SCAN": 1.77, "PBEsol": 1.69, "RPBE": 1.41}, {"member": "As in place of Si, with one Si vacancy", "r²SCAN": 2.25, "PBEsol": 2.03, "RPBE": 1.89}, {"member": "Sb in place of Si, with one Si vacancy", "note": "For Sb in place of Si, with one Si vacancy, at the interface: its route along [-101] passes a form with an atom on another element's site, and such routes weren't sought systematically.", "r²SCAN": 2.63, "PBEsol": 2.46, "RPBE": 2.13}]}, {"quantity": "segregation energy of the lowest state, in eV (negative where it's bound)"}, {"quantity": "migration barrier in the easiest direction less the perfect crystal's, in eV", "methods_and_checks": ["r²SCAN forms and saddles in the DFT code, from a learned potential's search, with the other methods as single points on those structures, scaled to their own lattices. They're at 0 K, with one defect in a small periodic cell. Each migration barrier counts from the lowest state in its own cell, so an interface that binds the mover can have a higher one than the crystal and still carry more. A migration barrier leaves out the cost of forming the defect. Antisites weren't sought beside a guest, while one of the host's own defects stands for any small group that was found with that atom less or more. Guests weren't tried inside the liner or cap. This sort missed its lab check, of activation energies along wires' interfaces. Differences between liners or caps were off by 0.39 eV, or 128% of their measured size. Real liners and caps are often amorphous, and ours are crystals. "]}, {"quantity": "activation energy of that mover's dilute flux in the easiest direction less the perfect crystal's, in eV (with the segregation energy counted)", "methods_and_checks": [{"for": ["B in place of Si, with one Si vacancy", "C in place of Si, with one Si vacancy", "Al in place of Si, with one Si vacancy", "the Si vacancy", "P in place of Si, with one Si vacancy", "S in place of Si, with one Si vacancy", "Cl in place of Si, with one Si vacancy", "the Ni vacancy", "As in place of Si, with one Si vacancy", "Sb in place of Si, with one Si vacancy"], "about": "r²SCAN forms and saddles in the DFT code, from a learned potential's search, with the other methods as single points on those structures, scaled to their own lattices. They're at 0 K, with one defect in a small periodic cell. Each migration barrier counts from the lowest state in its own cell, so an interface that binds the mover can have a higher one than the crystal and still carry more. A migration barrier leaves out the cost of forming the defect. Antisites weren't sought beside a guest, while one of the host's own defects stands for any small group that was found with that atom less or more. Guests weren't tried inside the liner or cap. This sort missed its lab check, of activation energies along wires' interfaces. Differences between liners or caps were off by 0.39 eV, or 128% of their measured size. Real liners and caps are often amorphous, and ours are crystals. "}, {"for": ["Cu in place of Si, with one Si vacancy"], "about": "r²SCAN forms and saddles in the DFT code, from a learned potential's search, with the other methods as single points on those structures, scaled to their own lattices. They're at 0 K, with one defect in a small periodic cell. Each migration barrier counts from the lowest state in its own cell, so an interface that binds the mover can have a higher one than the crystal and still carry more. A migration barrier leaves out the cost of forming the defect. Antisites weren't sought beside a guest, while one of the host's own defects stands for any small group that was found with that atom less or more. Guests weren't tried inside the liner or cap. This sort missed its lab check, of activation energies along wires' interfaces. Differences between liners or caps were off by 0.39 eV, or 128% of their measured size. Real liners and caps are often amorphous, and ours are crystals. The perfect crystal's energy, from which a segregation energy counts, is corrected to a cell of 324 sites, by r²SCAN's change there, in every method. "}]}]}